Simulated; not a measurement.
{"film": "amorphous In–Si oxide (In:Si = 14:1)", "defect": "one H in an oxygen vacancy", "series": "Single H atoms in oxygen vacancies in amorphous In–Si oxide (In:Si = 14:1), from site to site", "method": "Plane-wave PAW DFT in our DFT code, at the one k-point (¼, ¼, ¼) and at the film's own fixed lattice. r²SCAN found the structures, with the middle of a smooth cutoff at 330 eV in the searches and then at 540 eV. HSE06, DD-PBE0 and HISS are single points at those structures, at 510 eV. DD-PBE0 has 1/ε∞ = 0.252 of exact exchange, by the film's calculated ε∞, and HISS is a double range-separated hybrid. An even number of electrons was relaxed without spin, and then tested for a lower magnetic state in r²SCAN, but in the hybrids only at saddles with a narrow gap. \"HSE06, relaxed\" is no single point, but has each structure converged again in HSE06. At each charge DFT relaxed starting structures about the site, and for a full shell that stayed there a learned potential proposed more. The lowest form at the site was taken, which needn't be the lowest in the cell. Where hops were searched, it then settled, step by step, into any lower minimum that it reaches with its electrons kept, either over less than 0.2 eV or, if that minimum is no hop away, by a way no higher than its lowest hop. Values are for the settled form unless they say otherwise. Only forms with the H on metal were searched, and a hydroxyl beside trapped electrons may lie lower, as one did by 1.1 eV in r²SCAN in a cell of amorphous SnO₂. Further electrons count as the defect's if a metal within 4.2 Å of the H has a good share of them, so their trap may be a new bond beside it. Some starts at −1 moved metals, an O or the H by 1 to 3 Å to make room for one, and how fast such a form arises is unknown. The learned potential followed up only the first round of those starts, and only where that gave a new or lower form. A hop moves an O or H by over 1.5 Å to another site, or changes what an H is bonded to. It keeps any trapped electrons at every minimum and saddle on its way, and in r²SCAN has a barrier back of at least 0.15 eV. Its barrier is r²SCAN's highest saddle over the start, with no zero-point energy or correction for images. Where it has several, those within 0.1 eV of that one were tested too, and some lower ones, as where its prefactor is large. Its rate adds the waiting time over any of them that lengthens the wait by a quarter or more in some method. An untested one may still be the slowest. A rate is along that one way, and counts no time in any minimum but the start. A hop's end may fall further. A single hop may be undone, so these aren't the activation energies of diffusion. Climbing-image nudged elastic bands (NEBs) ran towards the likeliest neighbouring minima. A saddle was sought at each hump, and any that converged was relaxed down both sides, until saddles, or NEBs with no hump, joined the two ends, or a few rounds had run. The lowest hops found are given, with each sort of end in turn. Rates are from harmonic transition-state theory with quantum modes and no thermal expansion, times Skodje and Truhlar's tunnelling factor for a parabolic barrier. A prefactor is one saddle's rate divided by exp(−barrier/kT), so it includes the zero-point energy, which the barrier leaves out. Every method's rate has r²SCAN's prefactor, in which any other mode within 15 cm⁻¹ of zero counts as 15. The modes are the whole cell's, at the lower cutoff. Structures and charges are r²SCAN's. A metal counts as bonded to O and to H within 2.65 and 2.45 Å for In and 2.15 and 1.95 Å for Si. A bond to O is broken or made if it passes that by 0.15 Å on both sides. Coordinates are in Å from the O, the vacant site, the H or the middle of two H.", "film's_making": "The film is modelled by 6 cubic and periodic cells of 152 atoms, with no surface and no hydrogen of their own. They're fully oxidised (In at +3, Si at +4), so no cation dopes them, and they have no carriers. A learned potential cooled each from a melt, at 30 K/ps from 1,900 to 700 K, at no pressure. Its cations began mixed at random, and cells so small can't show whether they would separate. 1 more of this film's cells was dropped for beginning to crystallise. r²SCAN relaxed the cells to zero pressure, though a cube keeps a shear stress, mostly of 1 to 2 GPa, and aged them: it put a vacancy (neutral, and +2) or a proton at each O, or a hydride beside each metal atom, relaxed, undid that and relaxed again, and kept forms that were over 0.04 eV lower with no O–O or metal–metal bond. A wider search can still find lower ones. A sputtered or ALD film isn't made so, and its structure may differ.", "known_errors": "A random sample of defects was repeated, across some tens of amorphous oxides of In or Sn with various other cations. At the same structures, 55 r²SCAN barriers differed in VASP by 0.04 eV (root mean square; 5% of their mean). Against the RPA at the same structures, 227 barriers differed by 14% of their mean in r²SCAN, 8% in HSE06, 7% in DD-PBE0 and 18% in HISS (root mean squares). On average r²SCAN's were 7% lower, and HISS's 7% higher. The following tests are of the same methods in amorphous In–Ga–Zn oxides, and not in this film. At 34 sites r²SCAN's search was repeated with twice the effort and another seed. Of their 50 lowest barriers, 37 stayed within 0.05 eV. The rest moved by a median of 24%, and three several-fold, mostly as the defect began in another form. At the full cutoff and with opposite finite differences, 12 hops' r²SCAN prefactors moved by 0.08 of a decade (root mean square; 20%), but the harmonic approximation itself wasn't tested. Converged again in cells eight times as large, in r²SCAN at the lower cutoff, 61 barriers moved by 0.10 eV (root mean square; 12% of their mean), and most where the defect rearranges the film widely. Nine more had saddles whose filled level lay over r²SCAN's conduction edge or within 0.3 eV of it, and at least four of those ionised. Even with their electrons kept at the defect, the nine fell by 25% on average (17% in HSE06 at those structures), and two by over 75%.", "lab_check": "Nothing that this method gives for defects in this film has been checked against measurements. Against six measured amorphous oxides with Sn or Mg, HSE06's gaps were on average 31% too narrow, and HISS's and DD-PBE0's 12 and 15% off (root mean squares). What follows is of the same method in oxides of In, Ga and Zn alone. We found no measured barrier or rate that is known to be this defect's, so these values are unchecked. Models of films' anneals and transistors' drift that were built on like calculations have missed their tests against measurements.", "cell": {"atoms": "In56 Si4 O92", "side_Å": 12.6, "film's_density_g/cm³": 6.66}, "site": "cell 2, site 110 (In2Si), an O that was chosen at random, apart from its cell's others", "charges": [{"charge": "+1", "start": {"vacant_O_site_in_the_perfect_film": {"its_metals_(and_how_many_O_each_has)": "Si at 1.65 Å (4 O), In at 2.15 Å (5 O), In at 2.28 Å (6 O)", "Bader_charge_e": -1.52, "electron's_potential_energy_over_the_mean_at_O_eV": -0.6}, "hydrogen_is": "H on metal", "hydrogen": [{"nearest_O_Å": 2.414, "its_metals": "Si at 1.55 Å (3 O), In at 2.04 Å (5 O)", "Bader_charge_e": -0.72}]}, "search": "36 relaxations at neighbouring places, 21 NEBs and 27 saddles", "ionising": "It can give electrons to the conduction band, as it becomes a hydroxyl. In r²SCAN the lowest such way found has its top 1.74 eV over the start. That is only an upper bound, and has no rate, since the band lies well over its true edge at this k-point.", "hops": [{"hop": "from H on metal to a hydroxyl", "saddles_on_the_way": 1, "H_moves_Å": [2.84], "film's_change": {"furthest_move": "O by 1.15 Å", "move_over_0.5_Å": "5 O", "bonds_broken": "4 In–O", "bonds_made": "2 In–O"}, "saddle": {"its_unstable_mode_moves_most": "H", "hydrogen": [{"nearest_O_Å": 1.463, "its_metals": "Si at 1.85 Å (3 O), In at 2.14 Å (4 O)", "Bader_charge_e": -0.19}], "atoms_within_3.5_Å_of_the_moving_H_xyz": "H 0.00 0.00 0.00; O -1.17 -0.43 0.77; Si 0.60 -0.01 -1.75; In 1.97 0.31 0.77; O -0.87 -0.37 -2.24; In -2.03 -1.48 -0.73; In -0.19 2.78 0.58; O 1.82 -1.08 -2.00; O -0.28 -2.91 -0.39; O 1.20 1.34 -2.46; O 1.84 2.38 0.52; In -2.04 0.64 2.27; O -0.28 1.85 2.57; O 2.60 -1.70 0.81; O -2.26 2.21 0.76", "imaginary_wavenumber_cm⁻¹": 1298}, "end": {"hydrogen_is": "a hydroxyl", "hydrogen": [{"nearest_O_Å": 0.987, "next_O_Å": 1.79, "between_those_O_Å": 2.76, "nearest_O's_metals": "In at 2.07 Å (5 O), In at 2.08 Å (6 O)", "Bader_charge_e": 0.62}], "trapped_electrons": {"of_the_highest_filled_level": "Si with 3 O has 19% (and gains 0.82 e), In with 4 O has 17% (and gains 0.51 e)", "closest_of_those_metals": "Si–In at 2.66 Å, against 3.10 in the perfect film"}}, "end_over_the_start_eV": {"r²SCAN": -0.29, "HSE06": -0.34, "DD-PBE0": -0.33, "HISS": -0.16, "HSE06, relaxed": -0.33}, "barrier_eV": {"r²SCAN": 1.37, "HSE06": 1.42, "DD-PBE0": 1.43, "HISS": 1.66, "HSE06, relaxed": 1.42}, "barrier's_range_across_methods": {"eV": 0.29, "percent_of_their_mean": 20}, "zero-point_change_eV": -0.11, "rates": {"100 °C": {"prefactor_THz": 1400.0, "log10_of_the_rate_per_second": {"r²SCAN": -3.4, "HSE06": -4.0, "DD-PBE0": -4.2, "HISS": -7.3, "HSE06, relaxed": -4.1}, "range_in_decades": 3.9, "H's_rate_over_D's": 5.4}, "250 °C": {"prefactor_THz": 300.0, "log10_of_the_rate_per_second": {"r²SCAN": 1.3, "HSE06": 0.8, "DD-PBE0": 0.7, "HISS": -1.5, "HSE06, relaxed": 0.8}, "range_in_decades": 2.8, "H's_rate_over_D's": 2.6}, "400 °C": {"prefactor_THz": 170.0, "log10_of_the_rate_per_second": {"r²SCAN": 4.0, "HSE06": 3.6, "DD-PBE0": 3.5, "HISS": 1.8, "HSE06, relaxed": 3.6}, "range_in_decades": 2.2, "H's_rate_over_D's": 2.0}}}, {"hop": "from H on metal to a hydroxyl", "saddles_on_the_way": 1, "H_moves_Å": [2.74], "film's_change": {"furthest_move": "O by 0.78 Å", "move_over_0.5_Å": "2 O and 1 In", "bonds_broken": "2 In–O", "bonds_made": "1 In–O"}, "saddle": {"its_unstable_mode_moves_most": "H", "hydrogen": [{"nearest_O_Å": 1.471, "its_metals": "Si at 1.81 Å (3 O), In at 2.27 Å (5 O)", "Bader_charge_e": -0.14}], "atoms_within_3.5_Å_of_the_moving_H_xyz": "H 0.00 0.00 0.00; O -0.51 -1.38 -0.09; Si 0.35 0.91 -1.53; In 1.50 1.34 1.06; O -1.16 0.74 -2.03; O 1.52 -0.16 -1.93; In -2.46 -0.20 -0.71; O 2.23 -0.66 1.10; In 1.61 -1.98 -0.66; O -0.01 -1.18 2.82; O 0.94 2.32 -2.09; O -0.45 2.28 2.44; In -0.53 -2.85 1.76; O -3.23 0.11 1.16", "imaginary_wavenumber_cm⁻¹": 1373}, "end": {"hydrogen_is": "a hydroxyl", "hydrogen": [{"nearest_O_Å": 0.987, "next_O_Å": 1.81, "between_those_O_Å": 2.78, "nearest_O's_metals": "In at 2.26 Å (6 O), In at 2.31 Å (5 O), In at 2.44 Å (5 O)", "Bader_charge_e": 0.6}], "trapped_electrons": {"of_the_highest_filled_level": "Si with 3 O has 18% (and gains 0.80 e), In with 4 O has 16% (and gains 0.50 e)", "closest_of_those_metals": "Si–In at 2.67 Å, against 3.10 in the perfect film"}}, "end_over_the_start_eV": {"r²SCAN": -0.3, "HSE06": -0.38, "DD-PBE0": -0.37, "HISS": -0.22, "HSE06, relaxed": -0.37}, "barrier_eV": {"r²SCAN": 1.44, "HSE06": 1.48, "DD-PBE0": 1.5, "HISS": 1.75, "HSE06, relaxed": 1.48}, "barrier's_range_across_methods": {"eV": 0.32, "percent_of_their_mean": 21}, "zero-point_change_eV": -0.12, "rates": {"100 °C": {"prefactor_THz": 11000.0, "log10_of_the_rate_per_second": {"r²SCAN": -3.3, "HSE06": -4.0, "DD-PBE0": -4.2, "HISS": -7.6, "HSE06, relaxed": -3.9}, "range_in_decades": 4.3, "H's_rate_over_D's": 6.0}, "250 °C": {"prefactor_THz": 2100.0, "log10_of_the_rate_per_second": {"r²SCAN": 1.5, "HSE06": 1.0, "DD-PBE0": 0.9, "HISS": -1.6, "HSE06, relaxed": 1.1}, "range_in_decades": 3.1, "H's_rate_over_D's": 2.6}, "400 °C": {"prefactor_THz": 1200.0, "log10_of_the_rate_per_second": {"r²SCAN": 4.3, "HSE06": 4.0, "DD-PBE0": 3.9, "HISS": 1.9, "HSE06, relaxed": 4.0}, "range_in_decades": 2.4, "H's_rate_over_D's": 2.0}}, "notes": ["Its prefactor is unusually large, as the modes are much softer at the saddle. The harmonic rate may be too high."]}, {"hop": "from H on metal to a hydroxyl", "saddles_on_the_way": 1, "H_moves_Å": [2.95], "film's_change": {"furthest_move": "O by 0.30 Å"}, "saddle": {"its_unstable_mode_moves_most": "H", "hydrogen": [{"nearest_O_Å": 1.388, "next_O_Å": 2.31, "between_those_O_Å": 3.05, "nearest_O's_metals": "In at 2.24 Å (6 O), In at 2.29 Å (5 O), In at 2.37 Å (6 O), In at 2.39 Å (6 O)", "its_metals": "Si at 1.86 Å (3 O), In at 1.89 Å (5 O)", "Bader_charge_e": -0.04}], "atoms_within_3.5_Å_of_the_moving_H_xyz": "H 0.00 0.00 0.00; O 0.96 -0.70 0.71; Si -0.58 0.81 -1.57; In 0.53 1.54 0.96; O 0.35 -0.35 -2.26; In 0.45 -2.18 -1.07; O -1.75 -1.86 -0.47; O 2.34 1.70 -0.17; O -2.15 0.87 -1.83; In 2.99 -0.25 -0.13; O -1.12 -1.28 2.54; O 0.11 2.14 -2.25; In 0.89 -0.83 3.10; O -1.45 2.23 2.12; O 1.16 1.33 2.90", "imaginary_wavenumber_cm⁻¹": 1526}, "end": {"hydrogen_is": "a hydroxyl", "hydrogen": [{"nearest_O_Å": 0.992, "next_O_Å": 1.68, "between_those_O_Å": 2.6, "nearest_O's_metals": "In at 2.24 Å (5 O), In at 2.31 Å (6 O), In at 2.47 Å (6 O), In at 2.50 Å (6 O)", "Bader_charge_e": 0.6}], "trapped_electrons": {"of_the_highest_filled_level": "Si with 3 O has 20% (and gains 0.86 e), In with 5 O has 16% (and gains 0.43 e)", "closest_of_those_metals": "Si–In at 2.70 Å, against 3.10 in the perfect film"}}, "end_over_the_start_eV": {"r²SCAN": 0.36, "HSE06": 0.26, "DD-PBE0": 0.27, "HISS": 0.41, "HSE06, relaxed": 0.26}, "barrier_eV": {"r²SCAN": 1.88, "HSE06": 1.84, "DD-PBE0": 1.85, "HISS": 2.07, "HSE06, relaxed": 1.83}, "barrier's_range_across_methods": {"eV": 0.24, "percent_of_their_mean": 13}, "zero-point_change_eV": -0.08, "rates": {"100 °C": {"prefactor_THz": 2300.0, "log10_of_the_rate_per_second": {"r²SCAN": -10.1, "HSE06": -9.4, "DD-PBE0": -9.7, "HISS": -12.5, "HSE06, relaxed": -9.3}, "range_in_decades": 3.2, "H's_rate_over_D's": 11.4}, "250 °C": {"prefactor_THz": 250.0, "log10_of_the_rate_per_second": {"r²SCAN": -3.7, "HSE06": -3.3, "DD-PBE0": -3.4, "HISS": -5.5, "HSE06, relaxed": -3.2}, "range_in_decades": 2.3, "H's_rate_over_D's": 2.8}, "400 °C": {"prefactor_THz": 140.0, "log10_of_the_rate_per_second": {"r²SCAN": 0.1, "HSE06": 0.4, "DD-PBE0": 0.3, "HISS": -1.3, "HSE06, relaxed": 0.5}, "range_in_decades": 1.8, "H's_rate_over_D's": 2.1}}}]}], "note_on_the_runs": "A run of rough relaxations has up to four, with the time of all and the steps of the longest.", "run_times": ["rough r²SCAN relaxations of a search, in our DFT code, 9 runs (152 atoms): 388 to 1,119 s each on 4 vCPUs (AMD EPYC, Intel Xeon).", "rough r²SCAN bands, with their saddles and descents, in our DFT code, 21 runs (152 atoms): 360 to 3,988 s each on 4 vCPUs (AMD EPYC, Intel Xeon).", "r²SCAN saddle search and single point, in our DFT code, 4 runs (152 atoms): 174 to 798 s each on 8 vCPUs (AMD EPYC, Intel Xeon).", "single points in HSE06, DD-PBE0, HISS, with the search for lower states, in our DFT code, 6 runs (152 atoms): 36 to 51 s each on one H100.", "HSE06 saddle search and single point, in our DFT code, 3 runs (152 atoms): 30 to 33 s each on one H100.", "r²SCAN relaxation and single point, in our DFT code, 3 runs (152 atoms): 143 to 464 s each on 8 vCPUs (AMD EPYC, Intel Xeon).", "HSE06 relaxation and single point, in our DFT code, 3 runs (152 atoms): 24 to 27 s each on one H100.", "the whole cell's rough r²SCAN force constants, by finite differences, in our DFT code, 4 runs (152 atoms): 151 to 181 s each on one H100."]}